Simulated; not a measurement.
{"series": "Thermal ALD on ScSi(010) from Sc(Me-amd)Cp2", "what_changes": "the co-reactant", "about": "These values are gathered from the members' own records, and the series may have further members that aren't given here. A pair of members is compared in the methods that have both. The methods disagree on it if two put it in opposite orders, each by more than any stated margin, and it's otherwise too close to tell if one is within that margin. Signs are counted likewise. A percentage is null where the mean size is within the margin. Agreement between methods doesn't show that they're right.", "quantities": [{"quantity": "the width of the film's window of self-limited growth up to 400 °C, in K (25 for each temperature in it)", "methods_and_checks": ["Our own mean-field simulations of thermal ALD on one face of the film, every 25 °C from 50 to 650 °C, with rate constants from plane-wave DFT: rev-vdW-DF2's structures and vibrations, and each functional's single points. Doses are 10 Pa of the precursor for 2 s and 100 Pa of each co-reactant for 10 s. optB88-vdW is close kin to rev-vdW-DF2, and RPBE has no dispersion, which can give a molecule a false barrier to landing. The model has only the film's own surface and buries free carbon only where a quantity says so, so it can miss the decomposition that ends a real window. It assumes that by-products never return, so that an uphill cycle can run, that a dose of Si or B limits itself, and that just one layer of a compound film can react in a cycle, and mixes freely. It also assumes that H and a co-reactant's own species don't crowd the precursor's, though in DFT's layers they do. Many windows rest on that, so a note gives rev-vdW-DF2's value with shared crowding where it differs. Each cycle has its own list of steps, whose choice can change a carbon-bearing precursor's growth hundreds of times, and decide whether there is any. A full layer can jam, since a step's products need their whole size in it, which can give a false lack of growth. Growth can be very sensitive to those sizes: making one residue 7% smaller cut one cycle's a hundredfold, and giving fragments that differ only in H their own sizes, in place of one, moved some onsets by over 200 K, in several functionals alike. Growth counts as the film's where it's near its composition, the precursor doesn't go on depositing with its residues, and no one foreign solid stays favoured, with over one atom a nm² of its foreign elements on the face, through all the doses (in unlimited growth, the precursor's) of the last cycle, or of most of the last ones where they swing. One usually is after some dose, so a real film may be impure. Growth doesn't count as self-limited where a longer dose of the precursor, or of a co-reactant with Al or Zn, was found to raise the deposit steeply, to several layers. All four functionals put every checked deposition from a halide, a carbonyl or RuO4 too far uphill, by about half of its enthalpy's mean size, so a lack of growth, or etching, may be false even where they agree. This model missed our pass mark against published processes (70% of each outcome right, and temperatures within 50 K, better than guessing their median and 75% in order). So did an earlier version, whose cases guided its changes. It ran at its own doses, on flat faces, and is fitted to no case, but wasn't built blind to any. Growth counted, self-limited or not, at any temperature that the paper tried, unless one foreign solid stayed favoured. The figures are rev-vdW-DF2's. Its new cases are too few for a pass. Of 6 processes that grew the metal, it grew it in 3, but all of those are just old cases with one more dose. In 6 that grew an oxide or a nitride, it grew no metal, but nothing else either. For 7 precursors, its temperatures of decomposition were a mean 219 K from the published ones (42% of the absolute temperature; +162 K with its sign), or 120 K (23%; +40 K) if their carbon can become graphite, against 85 K for guessing their median. Many of the published ones are only upper bounds, and one is disputed. On the old cases, which are no test of the changes, it grew the metal in 19 of the 24 that did (RPBE in 4, and rev-vdW-DF2 in 2 if every adsorbate crowds every other), and wrongly in 3 of the 11 that didn't. It was off by 78 K (16%; +58 K) in 18 lowest reported temperatures of growth, against 47 K for guessing, and by 267 K (50%; +255 K) in 8 of decomposition, or 126 K (24%; +37 K) with graphite, against 86 K. Temperatures outside 50 to 650 °C count as those ends, and without graphite 9 of the 15 precursors didn't decompose below 650 °C. Most of the processes that grew the metal burn the ligands of Ru, Rh or Ir, and none confirms the model's growth from a chloride, or of a silicide or an aluminide. The model also missed our pass mark on published processes for Co, Cu, Ni, Pt, W and four nitrides, with no silicide or aluminide among them. They were listed beforehand, but the model was then changed after runs on closely related cycles, and a few weren't calculated. In rev-vdW-DF2 it grew the metal in 13 of 15 that did (7 if every adsorbate crowds every other, and 4 in RPBE), though two of those were only a Cu precursor's own decomposition. The count stayed at 13 until more of nitrogen's steps were added, which made it 14, but that came after these results had been seen, so the gain is no test. It grew the metal in just 2 of 12 more that had been set aside as poorer tests. It grew a conducting nitride in 2 of 10 that did, and only from 450 °C. Of 28 that gave an oxide, another nitride or nothing, it wrongly grew the conductor in 11 (4 with that crowding), and nothing in 14. With O₂ or O₃ as the only co-reactant, all 12 processes of Co, Cu, Ni and W really gave oxides, but it gave the metal in 7. It was off by a mean 122 K (23% of the absolute temperature; +89 K with its sign) in 11 lowest reported temperatures of growth, most of all on the nitrides, against 79 K for guessing their median. In 11 temperatures of decomposition, many only bounds and none on Cu or Ni, it was off by 264 K (51%; +264 K), or 135 K (26%; +84 K) with graphite, against 66 K. Those figures count as 650 °C the 2 that didn't grow below that, and the 7 that didn't decompose (1 with graphite)."], "members": [{"member": "Si2Cl6 and then H2", "note": "As the precursor lands, a ligand already lets go of much of its hold on the metal, so its binding includes that, and its first barriers aren't those of the whole molecule. Whether a search finds such a form is partly chance, and can make similar precursors' binding differ by over 2 eV. The precursor's carbon has no sink in the model's main runs, so any that stays shuts the face, and limits the growth by assumption. A lack of deposition by the precursor alone, or a window's upper end, is therefore no sign that it's stable. In the other limit, if its carbon can also become graphite with no barrier, which may be too easy, the precursor alone first goes on depositing at 450 °C in rev-vdW-DF2. Only bare C atoms and chains become graphite, so any other fragments can jam the face, and delay that by over 100 K. Near or below the simulated amounts of N*, DFT's layers rebuild the face or react, so their saturation is unsure, and a real face may go on reacting.", "rev-vdW-DF2": 0.0, "r²SCAN+rVV10": 0.0, "optB88-vdW": 0.0, "RPBE": 0.0}, {"member": "Si2H6", "note": "As the precursor lands, a ligand already lets go of much of its hold on the metal, so its binding includes that, and its first barriers aren't those of the whole molecule. Whether a search finds such a form is partly chance, and can make similar precursors' binding differ by over 2 eV. The precursor's carbon has no sink in the model's main runs, so any that stays shuts the face, and limits the growth by assumption. A lack of deposition by the precursor alone, or a window's upper end, is therefore no sign that it's stable. In the other limit, if its carbon can also become graphite with no barrier, which may be too easy, the precursor alone first goes on depositing at 450 °C in rev-vdW-DF2. Only bare C atoms and chains become graphite, so any other fragments can jam the face, and delay that by over 100 K.", "rev-vdW-DF2": 0.0, "r²SCAN+rVV10": 0.0, "optB88-vdW": 0.0, "RPBE": 0.0}, {"member": "Si3H8", "note": "As the precursor lands, a ligand already lets go of much of its hold on the metal, so its binding includes that, and its first barriers aren't those of the whole molecule. Whether a search finds such a form is partly chance, and can make similar precursors' binding differ by over 2 eV. The precursor's carbon has no sink in the model's main runs, so any that stays shuts the face, and limits the growth by assumption. A lack of deposition by the precursor alone, or a window's upper end, is therefore no sign that it's stable. In the other limit, if its carbon can also become graphite with no barrier, which may be too easy, the precursor alone first goes on depositing at 450 °C in rev-vdW-DF2. Only bare C atoms and chains become graphite, so any other fragments can jam the face, and delay that by over 100 K.", "rev-vdW-DF2": 0.0, "r²SCAN+rVV10": 0.0, "optB88-vdW": 0.0, "RPBE": 0.0}, {"member": "SiCl4 and then H2", "note": "As the precursor lands, a ligand already lets go of much of its hold on the metal, so its binding includes that, and its first barriers aren't those of the whole molecule. Whether a search finds such a form is partly chance, and can make similar precursors' binding differ by over 2 eV. The precursor's carbon has no sink in the model's main runs, so any that stays shuts the face, and limits the growth by assumption. A lack of deposition by the precursor alone, or a window's upper end, is therefore no sign that it's stable. In the other limit, if its carbon can also become graphite with no barrier, which may be too easy, the precursor alone first goes on depositing at 450 °C in rev-vdW-DF2. Only bare C atoms and chains become graphite, so any other fragments can jam the face, and delay that by over 100 K. Near or below the simulated amounts of Cl* and N*, DFT's layers rebuild the face or react, so their saturation is unsure, and a real face may go on reacting.", "rev-vdW-DF2": 0.0, "r²SCAN+rVV10": 0.0, "optB88-vdW": 0.0, "RPBE": 0.0}, {"member": "SiH2Cl2", "note": "As the precursor lands, a ligand already lets go of much of its hold on the metal, so its binding includes that, and its first barriers aren't those of the whole molecule. Whether a search finds such a form is partly chance, and can make similar precursors' binding differ by over 2 eV. The precursor's carbon has no sink in the model's main runs, so any that stays shuts the face, and limits the growth by assumption. A lack of deposition by the precursor alone, or a window's upper end, is therefore no sign that it's stable. In the other limit, if its carbon can also become graphite with no barrier, which may be too easy, the precursor alone first goes on depositing at 450 °C in rev-vdW-DF2. Only bare C atoms and chains become graphite, so any other fragments can jam the face, and delay that by over 100 K.", "rev-vdW-DF2": 0.0, "r²SCAN+rVV10": 0.0, "optB88-vdW": 0.0, "RPBE": 0.0}, {"member": "SiH2I2", "note": "As the precursor lands, a ligand already lets go of much of its hold on the metal, so its binding includes that, and its first barriers aren't those of the whole molecule. Whether a search finds such a form is partly chance, and can make similar precursors' binding differ by over 2 eV. The precursor's carbon has no sink in the model's main runs, so any that stays shuts the face, and limits the growth by assumption. A lack of deposition by the precursor alone, or a window's upper end, is therefore no sign that it's stable. In the other limit, if its carbon can also become graphite with no barrier, which may be too easy, the precursor alone first goes on depositing at 450 °C in rev-vdW-DF2. Only bare C atoms and chains become graphite, so any other fragments can jam the face, and delay that by over 100 K. ", "rev-vdW-DF2": 0.0, "r²SCAN+rVV10": 0.0, "optB88-vdW": 0.0, "RPBE": 0.0}, {"member": "SiH3CH3", "note": "As the precursor lands, a ligand already lets go of much of its hold on the metal, so its binding includes that, and its first barriers aren't those of the whole molecule. Whether a search finds such a form is partly chance, and can make similar precursors' binding differ by over 2 eV. The precursor's carbon has no sink in the model's main runs, so any that stays shuts the face, and limits the growth by assumption. A lack of deposition by the precursor alone, or a window's upper end, is therefore no sign that it's stable. In the other limit, if its carbon can also become graphite with no barrier, which may be too easy, the precursor alone first goes on depositing at 450 °C in rev-vdW-DF2. Only bare C atoms and chains become graphite, so any other fragments can jam the face, and delay that by over 100 K.", "rev-vdW-DF2": 0.0, "r²SCAN+rVV10": 0.0, "optB88-vdW": 0.0, "RPBE": 0.0}, {"member": "SiH3Cl", "note": "As the precursor lands, a ligand already lets go of much of its hold on the metal, so its binding includes that, and its first barriers aren't those of the whole molecule. Whether a search finds such a form is partly chance, and can make similar precursors' binding differ by over 2 eV. The precursor's carbon has no sink in the model's main runs, so any that stays shuts the face, and limits the growth by assumption. A lack of deposition by the precursor alone, or a window's upper end, is therefore no sign that it's stable. In the other limit, if its carbon can also become graphite with no barrier, which may be too easy, the precursor alone first goes on depositing at 450 °C in rev-vdW-DF2. Only bare C atoms and chains become graphite, so any other fragments can jam the face, and delay that by over 100 K.", "rev-vdW-DF2": 0.0, "r²SCAN+rVV10": 0.0, "optB88-vdW": 0.0, "RPBE": 0.0}, {"member": "SiH3N(CH3)2", "note": "As the precursor lands, a ligand already lets go of much of its hold on the metal, so its binding includes that, and its first barriers aren't those of the whole molecule. Whether a search finds such a form is partly chance, and can make similar precursors' binding differ by over 2 eV. The precursor's carbon has no sink in the model's main runs, so any that stays shuts the face, and limits the growth by assumption. A lack of deposition by the precursor alone, or a window's upper end, is therefore no sign that it's stable. In the other limit, if its carbon can also become graphite with no barrier, which may be too easy, the precursor alone first goes on depositing at 450 °C in rev-vdW-DF2. Only bare C atoms and chains become graphite, so any other fragments can jam the face, and delay that by over 100 K.", "rev-vdW-DF2": 0.0, "r²SCAN+rVV10": 0.0, "optB88-vdW": 0.0, "RPBE": 0.0}, {"member": "SiH4", "note": "As the precursor lands, a ligand already lets go of much of its hold on the metal, so its binding includes that, and its first barriers aren't those of the whole molecule. Whether a search finds such a form is partly chance, and can make similar precursors' binding differ by over 2 eV. The precursor's carbon has no sink in the model's main runs, so any that stays shuts the face, and limits the growth by assumption. A lack of deposition by the precursor alone, or a window's upper end, is therefore no sign that it's stable. In the other limit, if its carbon can also become graphite with no barrier, which may be too easy, the precursor alone first goes on depositing at 450 °C in rev-vdW-DF2. Only bare C atoms and chains become graphite, so any other fragments can jam the face, and delay that by over 100 K.", "rev-vdW-DF2": 0.0, "r²SCAN+rVV10": 0.0, "optB88-vdW": 0.0, "RPBE": 0.0}, {"member": "SiH4 and then H2", "note": "As the precursor lands, a ligand already lets go of much of its hold on the metal, so its binding includes that, and its first barriers aren't those of the whole molecule. Whether a search finds such a form is partly chance, and can make similar precursors' binding differ by over 2 eV. The precursor's carbon has no sink in the model's main runs, so any that stays shuts the face, and limits the growth by assumption. A lack of deposition by the precursor alone, or a window's upper end, is therefore no sign that it's stable. In the other limit, if its carbon can also become graphite with no barrier, which may be too easy, the precursor alone first goes on depositing at 450 °C in rev-vdW-DF2. Only bare C atoms and chains become graphite, so any other fragments can jam the face, and delay that by over 100 K. Near or below the simulated amounts of N*, DFT's layers rebuild the face or react, so their saturation is unsure, and a real face may go on reacting.", "rev-vdW-DF2": 0.0, "r²SCAN+rVV10": 0.0, "optB88-vdW": 0.0, "RPBE": 0.0}, {"member": "SiHCl3 and then H2", "note": "As the precursor lands, a ligand already lets go of much of its hold on the metal, so its binding includes that, and its first barriers aren't those of the whole molecule. Whether a search finds such a form is partly chance, and can make similar precursors' binding differ by over 2 eV. The precursor's carbon has no sink in the model's main runs, so any that stays shuts the face, and limits the growth by assumption. A lack of deposition by the precursor alone, or a window's upper end, is therefore no sign that it's stable. In the other limit, if its carbon can also become graphite with no barrier, which may be too easy, the precursor alone first goes on depositing at 450 °C in rev-vdW-DF2. Only bare C atoms and chains become graphite, so any other fragments can jam the face, and delay that by over 100 K. Near or below the simulated amounts of N*, DFT's layers rebuild the face or react, so their saturation is unsure, and a real face may go on reacting.", "rev-vdW-DF2": 0.0, "r²SCAN+rVV10": 0.0, "optB88-vdW": 0.0, "RPBE": 0.0}], "agreement": {"margin": 25.0, "all methods but RPBE": {"on_each_member's_sign": {"agree": 0, "disagree": 0, "too_close_to_tell": 12}, "on_each_pair's_order": {"agree": 0, "disagree": 0, "too_close_to_tell": 66}}, "all methods": {"on_each_member's_sign": {"agree": 0, "disagree": 0, "too_close_to_tell": 12}, "on_each_pair's_order": {"agree": 0, "disagree": 0, "too_close_to_tell": 66}}, "r²SCAN+rVV10 against rev-vdW-DF2": {"on_each_member's_sign": {"agree": 0, "disagree": 0, "too_close_to_tell": 12}, "on_each_pair's_order": {"agree": 0, "disagree": 0, "too_close_to_tell": 66}, "mean_difference": 0.0, "mean_absolute_difference_as_percent_of_the_mean_size": null, "mean_absolute_difference_in_changes_between_members_as_percent_of_their_mean_size": null}, "optB88-vdW against rev-vdW-DF2": {"on_each_member's_sign": {"agree": 0, "disagree": 0, "too_close_to_tell": 12}, "on_each_pair's_order": {"agree": 0, "disagree": 0, "too_close_to_tell": 66}, "mean_difference": 0.0, "mean_absolute_difference_as_percent_of_the_mean_size": null, "mean_absolute_difference_in_changes_between_members_as_percent_of_their_mean_size": null}, "RPBE against rev-vdW-DF2": {"on_each_member's_sign": {"agree": 0, "disagree": 0, "too_close_to_tell": 12}, "on_each_pair's_order": {"agree": 0, "disagree": 0, "too_close_to_tell": 66}, "mean_difference": 0.0, "mean_absolute_difference_as_percent_of_the_mean_size": null, "mean_absolute_difference_in_changes_between_members_as_percent_of_their_mean_size": null}}}]}